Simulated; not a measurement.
{"series": "Diffusion of P in place of Cu, with one Cu vacancy, along grain boundaries of CuAl2 (θ phase)", "what_changes": "the boundary", "about": "These values are gathered from the members' own records, and the series may have further members that aren't given here. A pair of members is compared in the methods that have both. The methods disagree on it if two put it in opposite orders, each by more than any stated margin, and it's otherwise too close to tell if one is within that margin. Signs are counted likewise. A percentage is null where the mean size is within the margin. Agreement between methods doesn't show that they're right.", "quantities": [{"quantity": "migration barrier in the easiest direction, in eV", "methods_and_checks": ["r²SCAN forms and saddles in the DFT code, from a learned potential's search, with the other methods as single points on those structures, scaled to their own lattices. They're at 0 K, with one defect in a small periodic cell. Each migration barrier counts from the lowest state in its own cell, so a boundary that binds the mover can have a higher one than the crystal and still carry more. A migration barrier leaves out the cost of forming the defect. Antisites weren't sought beside a guest, while one of the host's own defects stands for any small group that was found with that atom less or more. Too few measurements could be compared to pass or fail our migration barriers in conducting compounds. The mean error of r²SCAN was 1.56 eV for 3 loosely measured activation energies of guests in films of TiN (205% of their size, with all of ours too high). Such measurements disagree widely, and a film may have open gaps between its grains."], "members": [{"member": "(101)[010] symmetric tilt boundary", "note": "At the boundary its lowest form is Al on Cu and an empty site of Cu, which in r²SCAN is 0.70 eV under the lowest listed one with no antisite. For P in place of Cu, with one Cu vacancy, at the boundary: its lowest form has an atom on another element's site, and might come apart. Such forms weren't sought systematically, so other cells may have one that was missed. In r²SCAN, at the relaxations' settings, it lies 0.22 eV under the lowest relaxed form with none, from which its barriers would be that much lower. For P in place of Cu, with one Cu vacancy, at the boundary: its route along [010] passes a form with an atom on another element's site, and such routes weren't sought systematically. At the boundary a lone Cu vacancy's lowest route passes through antisites in r²SCAN. Those weren't sought systematically beside the guest, so the guest's barrier may be too high, and its values don't compare with that vacancy's.", "r²SCAN": 1.55, "PBEsol": 1.55, "RPBE": 1.36}, {"member": "(112)[1-10] symmetric tilt boundary", "note": "At the boundary its lowest form is Al on Cu, Cu on Al and an empty site of Al, which in r²SCAN is 0.05 eV under the lowest listed one with no antisite. For P in place of Cu, with one Cu vacancy, at the boundary: its lowest form has an atom on another element's site, and might come apart. Such forms weren't sought systematically, so other cells may have one that was missed. The relaxed hops of its routes don't pass that form, so its barriers assume equilibrium between the forms, and leaving it may take more. For P in place of Cu, with one Cu vacancy, at the boundary: its route along [1-10] passes a form with an atom on another element's site, and such routes weren't sought systematically. At the boundary a lone Cu vacancy's lowest route passes through antisites in r²SCAN. Those weren't sought systematically beside the guest, so the guest's barrier may be too high, and its values don't compare with that vacancy's.", "r²SCAN": 1.72, "PBEsol": 1.8, "RPBE": 1.46}, {"member": "Σ5 (310)[001] symmetric tilt boundary", "note": "At the boundary a lone Cu vacancy's lowest route passes through antisites in r²SCAN. Those weren't sought systematically beside the guest, so the guest's barrier may be too high, and its values don't compare with that vacancy's.", "r²SCAN": 1.28, "PBEsol": 1.34, "RPBE": 1.02}, {"member": "(211) twin boundary", "note": "At the boundary its lowest form is Al on Cu, P on Al and an empty site of Cu, which in r²SCAN is 1.01 eV under the lowest listed one with no antisite. For P in place of Cu, with one Cu vacancy, at the boundary: in this narrow cell it can travel through its periodic image, by a closed row of displaced atoms or by leaving a part of itself behind, which is no lone defect's route. Such forms, and the hops whose proposed paths do so, were set aside. For P in place of Cu, with one Cu vacancy, at the boundary: its lowest form has an atom on another element's site, and might come apart. Such forms weren't sought systematically, so other cells may have one that was missed. In r²SCAN, at the relaxations' settings, it lies 0.14 eV under the lowest relaxed form with none, from which its barriers would be that much lower. The relaxed hops of its routes don't pass that form, so its barriers assume equilibrium between the forms, and leaving it may take more. For P in place of Cu, with one Cu vacancy, at the boundary: its route along [01-1] passes a form with an atom on another element's site, and such routes weren't sought systematically. At the boundary a lone Cu vacancy's lowest route passes through antisites in r²SCAN. Those weren't sought systematically beside the guest, so the guest's barrier may be too high, and its values don't compare with that vacancy's.", "r²SCAN": 1.28, "PBEsol": 1.27, "RPBE": 1.1}], "agreement": {"margin": 0.05, "all methods": {"on_each_member's_sign": {"agree": 4, "disagree": 0}, "on_each_pair's_order": {"agree": 5, "disagree": 1}}, "PBEsol against r²SCAN": {"on_each_member's_sign": {"agree": 4, "disagree": 0}, "on_each_pair's_order": {"agree": 5, "disagree": 0, "too_close_to_tell": 1}, "mean_difference": 0.0325, "mean_absolute_difference_as_percent_of_the_mean_size": 2.6, "mean_absolute_difference_in_changes_between_members_as_percent_of_their_mean_size": 20.8}, "RPBE against r²SCAN": {"on_each_member's_sign": {"agree": 4, "disagree": 0}, "on_each_pair's_order": {"agree": 5, "disagree": 0, "too_close_to_tell": 1}, "mean_difference": -0.222, "mean_absolute_difference_as_percent_of_the_mean_size": 15.3, "mean_absolute_difference_in_changes_between_members_as_percent_of_their_mean_size": 19.5}}}, {"quantity": "segregation energy of the lowest state, in eV (negative where it's bound)", "methods_and_checks": ["r²SCAN forms and saddles in the DFT code, from a learned potential's search, with the other methods as single points on those structures, scaled to their own lattices. They're at 0 K, with one defect in a small periodic cell. Each migration barrier counts from the lowest state in its own cell, so a boundary that binds the mover can have a higher one than the crystal and still carry more. A migration barrier leaves out the cost of forming the defect. Antisites weren't sought beside a guest, while one of the host's own defects stands for any small group that was found with that atom less or more. Too few measurements could be compared to pass or fail our migration barriers in conducting compounds. The mean error of r²SCAN was 1.56 eV for 3 loosely measured activation energies of guests in films of TiN (205% of their size, with all of ours too high). Such measurements disagree widely, and a film may have open gaps between its grains. "], "members": [{"member": "(101)[010] symmetric tilt boundary", "note": "At the boundary its lowest form is Al on Cu and an empty site of Cu, which in r²SCAN is 0.70 eV under the lowest listed one with no antisite. For P in place of Cu, with one Cu vacancy, at the boundary: its lowest form has an atom on another element's site, and might come apart. Such forms weren't sought systematically, so other cells may have one that was missed. In r²SCAN, at the relaxations' settings, it lies 0.22 eV under the lowest relaxed form with none, from which its barriers would be that much lower. For P in place of Cu, with one Cu vacancy, at the boundary: its route along [010] passes a form with an atom on another element's site, and such routes weren't sought systematically. For P in place of Cu, with one Cu vacancy, in the perfect crystal: its route in any direction passes a form with an atom on another element's site, and such routes weren't sought systematically. At the boundary a lone Cu vacancy's lowest route passes through antisites in r²SCAN. Those weren't sought systematically beside the guest, so the guest's barrier may be too high, and its values don't compare with that vacancy's.", "r²SCAN": -0.3, "PBEsol": -0.03, "RPBE": -0.23}, {"member": "(112)[1-10] symmetric tilt boundary", "note": "At the boundary its lowest form is Al on Cu, Cu on Al and an empty site of Al, which in r²SCAN is 0.05 eV under the lowest listed one with no antisite. For P in place of Cu, with one Cu vacancy, at the boundary: its lowest form has an atom on another element's site, and might come apart. Such forms weren't sought systematically, so other cells may have one that was missed. The relaxed hops of its routes don't pass that form, so its barriers assume equilibrium between the forms, and leaving it may take more. For P in place of Cu, with one Cu vacancy, at the boundary: its route along [1-10] passes a form with an atom on another element's site, and such routes weren't sought systematically. For P in place of Cu, with one Cu vacancy, in the perfect crystal: its route in any direction passes a form with an atom on another element's site, and such routes weren't sought systematically. At the boundary a lone Cu vacancy's lowest route passes through antisites in r²SCAN. Those weren't sought systematically beside the guest, so the guest's barrier may be too high, and its values don't compare with that vacancy's.", "r²SCAN": -0.61, "PBEsol": -0.55, "RPBE": -0.48}, {"member": "Σ5 (310)[001] symmetric tilt boundary", "note": "For P in place of Cu, with one Cu vacancy, in the perfect crystal: its route in any direction passes a form with an atom on another element's site, and such routes weren't sought systematically. At the boundary a lone Cu vacancy's lowest route passes through antisites in r²SCAN. Those weren't sought systematically beside the guest, so the guest's barrier may be too high, and its values don't compare with that vacancy's.", "r²SCAN": -0.66, "PBEsol": -0.64, "RPBE": -0.56}, {"member": "(211) twin boundary", "note": "At the boundary its lowest form is Al on Cu, P on Al and an empty site of Cu, which in r²SCAN is 1.01 eV under the lowest listed one with no antisite. For P in place of Cu, with one Cu vacancy, at the boundary: in this narrow cell it can travel through its periodic image, by a closed row of displaced atoms or by leaving a part of itself behind, which is no lone defect's route. Such forms, and the hops whose proposed paths do so, were set aside. For P in place of Cu, with one Cu vacancy, at the boundary: its lowest form has an atom on another element's site, and might come apart. Such forms weren't sought systematically, so other cells may have one that was missed. In r²SCAN, at the relaxations' settings, it lies 0.14 eV under the lowest relaxed form with none, from which its barriers would be that much lower. The relaxed hops of its routes don't pass that form, so its barriers assume equilibrium between the forms, and leaving it may take more. For P in place of Cu, with one Cu vacancy, at the boundary: its route along [01-1] passes a form with an atom on another element's site, and such routes weren't sought systematically. For P in place of Cu, with one Cu vacancy, in the perfect crystal: its route in any direction passes a form with an atom on another element's site, and such routes weren't sought systematically. At the boundary a lone Cu vacancy's lowest route passes through antisites in r²SCAN. Those weren't sought systematically beside the guest, so the guest's barrier may be too high, and its values don't compare with that vacancy's.", "r²SCAN": -0.71, "PBEsol": -0.57, "RPBE": -0.59}], "agreement": {"margin": 0.05, "all methods": {"on_each_member's_sign": {"agree": 3, "disagree": 0, "too_close_to_tell": 1}, "on_each_pair's_order": {"agree": 3, "disagree": 0, "too_close_to_tell": 3}}, "PBEsol against r²SCAN": {"on_each_member's_sign": {"agree": 3, "disagree": 0, "too_close_to_tell": 1}, "on_each_pair's_order": {"agree": 3, "disagree": 0, "too_close_to_tell": 3}, "mean_difference": 0.122, "mean_absolute_difference_as_percent_of_the_mean_size": 21.5, "mean_absolute_difference_in_changes_between_members_as_percent_of_their_mean_size": 64.8}, "RPBE against r²SCAN": {"on_each_member's_sign": {"agree": 4, "disagree": 0}, "on_each_pair's_order": {"agree": 4, "disagree": 0, "too_close_to_tell": 2}, "mean_difference": 0.105, "mean_absolute_difference_as_percent_of_the_mean_size": 18.4, "mean_absolute_difference_in_changes_between_members_as_percent_of_their_mean_size": 15.6}}}, {"quantity": "migration barrier in the easiest direction less the perfect crystal's, in eV", "methods_and_checks": ["r²SCAN forms and saddles in the DFT code, from a learned potential's search, with the other methods as single points on those structures, scaled to their own lattices. They're at 0 K, with one defect in a small periodic cell. Each migration barrier counts from the lowest state in its own cell, so a boundary that binds the mover can have a higher one than the crystal and still carry more. A migration barrier leaves out the cost of forming the defect. Antisites weren't sought beside a guest, while one of the host's own defects stands for any small group that was found with that atom less or more. Too few measurements could be compared to pass or fail our migration barriers in conducting compounds. The mean error of r²SCAN was 1.56 eV for 3 loosely measured activation energies of guests in films of TiN (205% of their size, with all of ours too high). Such measurements disagree widely, and a film may have open gaps between its grains."], "members": [{"member": "(101)[010] symmetric tilt boundary", "note": "At the boundary its lowest form is Al on Cu and an empty site of Cu, which in r²SCAN is 0.70 eV under the lowest listed one with no antisite. For P in place of Cu, with one Cu vacancy, at the boundary: its lowest form has an atom on another element's site, and might come apart. Such forms weren't sought systematically, so other cells may have one that was missed. In r²SCAN, at the relaxations' settings, it lies 0.22 eV under the lowest relaxed form with none, from which its barriers would be that much lower. For P in place of Cu, with one Cu vacancy, at the boundary: its route along [010] passes a form with an atom on another element's site, and such routes weren't sought systematically. For P in place of Cu, with one Cu vacancy, in the perfect crystal: its route in any direction passes a form with an atom on another element's site, and such routes weren't sought systematically. At the boundary a lone Cu vacancy's lowest route passes through antisites in r²SCAN. Those weren't sought systematically beside the guest, so the guest's barrier may be too high, and its values don't compare with that vacancy's.", "r²SCAN": 0.38, "PBEsol": 0.48, "RPBE": 0.41}, {"member": "(112)[1-10] symmetric tilt boundary", "note": "At the boundary its lowest form is Al on Cu, Cu on Al and an empty site of Al, which in r²SCAN is 0.05 eV under the lowest listed one with no antisite. For P in place of Cu, with one Cu vacancy, at the boundary: its lowest form has an atom on another element's site, and might come apart. Such forms weren't sought systematically, so other cells may have one that was missed. The relaxed hops of its routes don't pass that form, so its barriers assume equilibrium between the forms, and leaving it may take more. For P in place of Cu, with one Cu vacancy, at the boundary: its route along [1-10] passes a form with an atom on another element's site, and such routes weren't sought systematically. For P in place of Cu, with one Cu vacancy, in the perfect crystal: its route in any direction passes a form with an atom on another element's site, and such routes weren't sought systematically. At the boundary a lone Cu vacancy's lowest route passes through antisites in r²SCAN. Those weren't sought systematically beside the guest, so the guest's barrier may be too high, and its values don't compare with that vacancy's.", "r²SCAN": 0.56, "PBEsol": 0.74, "RPBE": 0.52}, {"member": "Σ5 (310)[001] symmetric tilt boundary", "note": "For P in place of Cu, with one Cu vacancy, in the perfect crystal: its route in any direction passes a form with an atom on another element's site, and such routes weren't sought systematically. At the boundary a lone Cu vacancy's lowest route passes through antisites in r²SCAN. Those weren't sought systematically beside the guest, so the guest's barrier may be too high, and its values don't compare with that vacancy's.", "r²SCAN": 0.11, "PBEsol": 0.28, "RPBE": 0.07}, {"member": "(211) twin boundary", "note": "At the boundary its lowest form is Al on Cu, P on Al and an empty site of Cu, which in r²SCAN is 1.01 eV under the lowest listed one with no antisite. For P in place of Cu, with one Cu vacancy, at the boundary: in this narrow cell it can travel through its periodic image, by a closed row of displaced atoms or by leaving a part of itself behind, which is no lone defect's route. Such forms, and the hops whose proposed paths do so, were set aside. For P in place of Cu, with one Cu vacancy, at the boundary: its lowest form has an atom on another element's site, and might come apart. Such forms weren't sought systematically, so other cells may have one that was missed. In r²SCAN, at the relaxations' settings, it lies 0.14 eV under the lowest relaxed form with none, from which its barriers would be that much lower. The relaxed hops of its routes don't pass that form, so its barriers assume equilibrium between the forms, and leaving it may take more. For P in place of Cu, with one Cu vacancy, at the boundary: its route along [01-1] passes a form with an atom on another element's site, and such routes weren't sought systematically. For P in place of Cu, with one Cu vacancy, in the perfect crystal: its route in any direction passes a form with an atom on another element's site, and such routes weren't sought systematically. At the boundary a lone Cu vacancy's lowest route passes through antisites in r²SCAN. Those weren't sought systematically beside the guest, so the guest's barrier may be too high, and its values don't compare with that vacancy's.", "r²SCAN": 0.12, "PBEsol": 0.21, "RPBE": 0.15}], "agreement": {"margin": 0.05, "all methods": {"on_each_member's_sign": {"agree": 4, "disagree": 0}, "on_each_pair's_order": {"agree": 5, "disagree": 1}}, "PBEsol against r²SCAN": {"on_each_member's_sign": {"agree": 4, "disagree": 0}, "on_each_pair's_order": {"agree": 5, "disagree": 0, "too_close_to_tell": 1}, "mean_difference": 0.135, "mean_absolute_difference_as_percent_of_the_mean_size": 46.2, "mean_absolute_difference_in_changes_between_members_as_percent_of_their_mean_size": 21.1}, "RPBE against r²SCAN": {"on_each_member's_sign": {"agree": 4, "disagree": 0}, "on_each_pair's_order": {"agree": 5, "disagree": 0, "too_close_to_tell": 1}, "mean_difference": -0.005, "mean_absolute_difference_as_percent_of_the_mean_size": 12.0, "mean_absolute_difference_in_changes_between_members_as_percent_of_their_mean_size": 17.4}}}, {"quantity": "activation energy of that mover's dilute flux in the easiest direction less the perfect crystal's, in eV (with the segregation energy counted)", "methods_and_checks": ["r²SCAN forms and saddles in the DFT code, from a learned potential's search, with the other methods as single points on those structures, scaled to their own lattices. They're at 0 K, with one defect in a small periodic cell. Each migration barrier counts from the lowest state in its own cell, so a boundary that binds the mover can have a higher one than the crystal and still carry more. A migration barrier leaves out the cost of forming the defect. Antisites weren't sought beside a guest, while one of the host's own defects stands for any small group that was found with that atom less or more. Too few measurements could be compared to pass or fail our migration barriers in conducting compounds. The mean error of r²SCAN was 1.56 eV for 3 loosely measured activation energies of guests in films of TiN (205% of their size, with all of ours too high). Such measurements disagree widely, and a film may have open gaps between its grains. "], "members": [{"member": "(101)[010] symmetric tilt boundary", "note": "At the boundary its lowest form is Al on Cu and an empty site of Cu, which in r²SCAN is 0.70 eV under the lowest listed one with no antisite. For P in place of Cu, with one Cu vacancy, at the boundary: its lowest form has an atom on another element's site, and might come apart. Such forms weren't sought systematically, so other cells may have one that was missed. In r²SCAN, at the relaxations' settings, it lies 0.22 eV under the lowest relaxed form with none, from which its barriers would be that much lower. For P in place of Cu, with one Cu vacancy, at the boundary: its route along [010] passes a form with an atom on another element's site, and such routes weren't sought systematically. For P in place of Cu, with one Cu vacancy, in the perfect crystal: its route in any direction passes a form with an atom on another element's site, and such routes weren't sought systematically. At the boundary a lone Cu vacancy's lowest route passes through antisites in r²SCAN. Those weren't sought systematically beside the guest, so the guest's barrier may be too high, and its values don't compare with that vacancy's.", "r²SCAN": 0.08, "PBEsol": 0.46, "RPBE": 0.18}, {"member": "(112)[1-10] symmetric tilt boundary", "note": "At the boundary its lowest form is Al on Cu, Cu on Al and an empty site of Al, which in r²SCAN is 0.05 eV under the lowest listed one with no antisite. For P in place of Cu, with one Cu vacancy, at the boundary: its lowest form has an atom on another element's site, and might come apart. Such forms weren't sought systematically, so other cells may have one that was missed. The relaxed hops of its routes don't pass that form, so its barriers assume equilibrium between the forms, and leaving it may take more. For P in place of Cu, with one Cu vacancy, at the boundary: its route along [1-10] passes a form with an atom on another element's site, and such routes weren't sought systematically. For P in place of Cu, with one Cu vacancy, in the perfect crystal: its route in any direction passes a form with an atom on another element's site, and such routes weren't sought systematically. At the boundary a lone Cu vacancy's lowest route passes through antisites in r²SCAN. Those weren't sought systematically beside the guest, so the guest's barrier may be too high, and its values don't compare with that vacancy's.", "r²SCAN": -0.05, "PBEsol": 0.18, "RPBE": 0.03}, {"member": "Σ5 (310)[001] symmetric tilt boundary", "note": "For P in place of Cu, with one Cu vacancy, in the perfect crystal: its route in any direction passes a form with an atom on another element's site, and such routes weren't sought systematically. At the boundary a lone Cu vacancy's lowest route passes through antisites in r²SCAN. Those weren't sought systematically beside the guest, so the guest's barrier may be too high, and its values don't compare with that vacancy's.", "r²SCAN": -0.55, "PBEsol": -0.36, "RPBE": -0.49}, {"member": "(211) twin boundary", "note": "At the boundary its lowest form is Al on Cu, P on Al and an empty site of Cu, which in r²SCAN is 1.01 eV under the lowest listed one with no antisite. For P in place of Cu, with one Cu vacancy, at the boundary: in this narrow cell it can travel through its periodic image, by a closed row of displaced atoms or by leaving a part of itself behind, which is no lone defect's route. Such forms, and the hops whose proposed paths do so, were set aside. For P in place of Cu, with one Cu vacancy, at the boundary: its lowest form has an atom on another element's site, and might come apart. Such forms weren't sought systematically, so other cells may have one that was missed. In r²SCAN, at the relaxations' settings, it lies 0.14 eV under the lowest relaxed form with none, from which its barriers would be that much lower. The relaxed hops of its routes don't pass that form, so its barriers assume equilibrium between the forms, and leaving it may take more. For P in place of Cu, with one Cu vacancy, at the boundary: its route along [01-1] passes a form with an atom on another element's site, and such routes weren't sought systematically. For P in place of Cu, with one Cu vacancy, in the perfect crystal: its route in any direction passes a form with an atom on another element's site, and such routes weren't sought systematically. At the boundary a lone Cu vacancy's lowest route passes through antisites in r²SCAN. Those weren't sought systematically beside the guest, so the guest's barrier may be too high, and its values don't compare with that vacancy's.", "r²SCAN": -0.59, "PBEsol": -0.36, "RPBE": -0.43}], "agreement": {"margin": 0.05, "all methods": {"on_each_member's_sign": {"agree": 3, "disagree": 0, "too_close_to_tell": 1}, "on_each_pair's_order": {"agree": 5, "disagree": 0, "too_close_to_tell": 1}}, "PBEsol against r²SCAN": {"on_each_member's_sign": {"agree": 3, "disagree": 0, "too_close_to_tell": 1}, "on_each_pair's_order": {"agree": 5, "disagree": 0, "too_close_to_tell": 1}, "mean_difference": 0.258, "mean_absolute_difference_as_percent_of_the_mean_size": 81.1, "mean_absolute_difference_in_changes_between_members_as_percent_of_their_mean_size": 22.7}, "RPBE against r²SCAN": {"on_each_member's_sign": {"agree": 3, "disagree": 0, "too_close_to_tell": 1}, "on_each_pair's_order": {"agree": 5, "disagree": 0, "too_close_to_tell": 1}, "mean_difference": 0.1, "mean_absolute_difference_as_percent_of_the_mean_size": 31.5, "mean_absolute_difference_in_changes_between_members_as_percent_of_their_mean_size": 12.7}}}]}